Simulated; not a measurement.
{"formula": "Fr2GeTe3O12", "space_group": "R-3m", "property": "effective masses", "method": {"name": "r²SCAN without spin–orbit coupling or phonons, as the bare bands' conductivity masses, averaged over each edge's carriers at 300 K", "program": "The DFT code and BoltzTraP2 26.3.1"}, "notes": ["A carrier's mass is the harmonic mean over directions.", "The distance to the next band is the least at one k-point, among the states within 0.1 eV of the edge.", "Coordinates of k are in the reciprocal axes of the conventional cell.", "The remaining notes are on the crystal's structure and ground state.", "Nearly all the compounds of Fr from which the hull is built are copies of like elements' compounds, so a missing competing phase is likelier than usual.", "The gap in r²SCAN is typically 20 to 30% too narrow, by our tests."], "caution": "Some of these results are doubtful; see the notes after them.", "structure": {"cell": {"a": 7.223, "c": 17.097}, "sites": [["Fr", "6c", 0, 0, 0.372], ["Ge", "3a", 0, 0, 0], ["Te", "9d", 0.5, 0, 0.5], ["O", "18h", 0.127, 0.873, 0.9395], ["O", "18h", 0.1294, 0.8706, 0.1933]], "relaxed_in": "r²SCAN", "starting_structure": "a guess, made by putting other elements into another crystal's structure, with its cell estimated from like compounds, by learned potentials and a fit to DFT's volumes"}, "values": {"electron_mass_mₑ": 0.26, "electron_masses_by_direction_mₑ": {"in the ab plane": 0.27, "along c": 0.25}, "electron_density_of_states_mass_mₑ": 0.26, "effective_density_of_conduction_states_at_300_K_per_cm3": 3.3e+18, "conduction_bottom_at": "Γ", "distance_to_the_next_conduction_band_eV": 4.43, "hole_mass_mₑ": 2.9, "hole_masses_by_direction_mₑ": {"in the ab plane": 3.7, "along c": 2.0}, "hole_density_of_states_mass_mₑ": 7.4, "effective_density_of_valence_states_at_300_K_per_cm3": 5.1e+20, "valence_top_at": "near k = (0.28, 0, 1.28)", "distance_to_the_next_valence_band_eV": 0.06}, "ground_state": {"method": "r²SCAN", "program": "dft", "energy_above_hull_meV_per_atom": 0, "magnetic_order": "none"}, "notes_on_the_results": {"notes": ["The gap of these bands, 1.19 eV, is well under HSE06's with spin–orbit coupling, 2.20, so a light band's mass is probably too light."], "on_the_method": {"known_error": "These bands' gap is far from HSE06's, which our tests don't cover, and a light band's mass can then be off by a factor of two or more."}}, "run_times": {"this_property": ["r²SCAN single point with band energies, 2 runs (18 atoms, 50 k-points): 14 s (bands at 1 k-point) and 30 s (bands at 32 k-points) on 4 vCPUs (Intel Xeon).", "r²SCAN single point with band energies, 5 runs (18 atoms, 50 k-points): from 11 s (bands at 55 k-points) to 37 s (bands at 256 k-points) on 16 vCPUs (Intel Xeon), summing to 2.2 min.", "BoltzTraP2, band interpolation and Boltzmann transport (18 atoms, 5 bands, 500 irreducible k-points): 14 s on 4 vCPUs (AMD EPYC).", "Together these used 40 vCPU-minutes."]}}